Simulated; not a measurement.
{"material": "R-3m RbSmSe₂(10-14) on Cmce Ba₅Sb₄(001)", "family": "junctions of semiconductors and insulators", "design": {"substrate": "Ba5Sb4", "film": "RbSmSe2", "fit": 1}, "method": "One abrupt interface between two stoichiometric slabs in vacuum, at 0 K, with the film strained to the substrate. Indices are on the axes of each space group's standard setting. Each crystal was relaxed beforehand in r²SCAN+rVV10 in VASP. The learned potential PET-MAD ranked its faces and endings, and with D3 chose the arrangement, and but for magnetic metals and some other magnets set the film's thinning and inner displacements and each slab's far face, which DFT holds as they are. r²SCAN+rVV10 in our DFT code (PAW, 480 eV, dipole correction) relaxed up to 6 Å on each side of the interface, and the same atoms of each slab alone, for up to three pairs of endings. The values are those of the pair with the highest work of separation less the cost of its two cuts, which is the potential's less what the bare slabs gain in DFT. Band edges are those of the unstrained bulk crystals in HSE06, plus any spin–orbit shift from r²SCAN in VASP, lined up by the atoms' potentials in each slab's middle, and followed to the interface along any field there.", "check_against_measurements": {"summary": "The valence offsets were compared with published measurements on 103 pairs, whatever face was measured, and the conduction offsets on 40, many of them derived from measured gaps. They were 0.91 and 0.93 eV off (root mean square). Half of the valence offsets were within 0.38 eV, but 19 missed by over 1 eV, and the worst by 3.9 eV. Sorted afterwards, those with a face that is said to be made neutral by a partly filled plane, or with a warning of a field, did no better than predicting no change, and those with a gap of over 6 eV were about 1.2 eV off. The work and the dipole are unchecked. About a fifth of the library was added after this comparison: most of its magnets, ordered alloys and semimetals, every crystal of over 24 atoms, and those with Pr, Nd or a noble gas.", "properties": {"valence offset": {"bar": "missed, with a mean error in a change of 0.92 eV, against a bar of 0.35 and 1.76 for predicting no change", "least_change_taken_as_resolved": "0.95 eV"}, "conduction offset": {"bar": "missed, with a mean error in a change of 0.70 eV, against a bar of 0.35 and 1.42 for predicting no change", "least_change_taken_as_resolved": "0.95 eV"}}}, "known_limit": "Where our DFT code holds a lanthanide's 4f shell in the core, it uses pslibrary's PAW files with an added f projector. That projector was set by agreement with VASP, so a repeat in VASP isn't wholly independent. Our DFT code often warns that a k-mesh, which is shifted off Γ, lacks the crystal's symmetry. For 107 bulk crystals with that warning, the HSE06 gaps were within 0.1 eV of VASP's. Its effect on the slabs is untested.", "warnings": ["The 4f electrons of Sm are held in the core, as for a trivalent atom, by pslibrary's PAW files with an added f projector that was set by agreement with VASP.", "Nothing tests how far the two crystals would react in time, or whether this interface could be grown. Other faces, endings or oxygen contents can give very different values."], "substrate": {"formula": "Ba5Sb4", "space_group": "Cmce", "lattice_lengths_A": [17.812, 9.064, 9.107], "face": "(001)", "cells_in_the_ending": 1, "outer_planes_before_relaxing": "Ba₂, Sb at 0.5 Å, BaSb₂ at 1.5 Å, Sb at 2.5 Å", "on_the_relaxed_bare_face": "each element's outermost atom lies at a depth of 0.0 Å for Ba and 0.5 Å for Sb", "hse06_gap_eV": 0.71, "r2scan_rvv10_gap_without_spin_orbit_coupling_eV": 0.46, "spin_orbit_coupling_included": true, "bare_ionisation_energy_eV": 2.47, "bare_electron_affinity_eV": 1.76}, "film": {"formula": "RbSmSe2", "space_group": "R-3m", "lattice_lengths_A": [4.289, 4.289, 23.726], "face": "(10-14)", "cells_in_the_ending": 1, "outer_planes_before_relaxing": "RbSmSe, Se at 0.4 Å", "on_the_relaxed_bare_face": "each element's outermost atom lies at a depth of 0.0 Å for Rb, 0.0 Å for Se and 0.4 Å for Sm", "note": "The lattice lengths are the unstrained crystal's, and the bare levels the strained film's.", "hse06_gap_eV": 2.51, "r2scan_rvv10_gap_without_spin_orbit_coupling_eV": 2.19, "spin_orbit_coupling_included": true, "bare_ionisation_energy_eV": 4.9, "bare_electron_affinity_eV": 2.38}, "fit": "4 cells of RbSmSe₂(10-14) on 2 of Ba₅Sb₄(001), with [20-2-1] along [010], in 161.5 Å² and 186 atoms; the film is strained by +3.8% and −2.9% in the plane and +0.1% along its normal", "values": {"valence_offset_eV": -1.89, "conduction_offset_eV": -0.09, "work_of_separation_J_per_m2": 0.46, "shortest_distance_across_A": 3.19, "interface_dipole_eV": 0.54, "alignment": "between types I and II, as the two conduction edges are nearly level"}, "standard_errors": {}, "definitions": {"valence_offset_eV": "The film's valence edge less the substrate's.", "conduction_offset_eV": "The film's conduction edge less the substrate's.", "work_of_separation_J_per_m2": "The energy to part the interface into two relaxed slabs, with the film still strained.", "shortest_distance_across_A": "The shortest distance between an atom of the substrate and one of the film.", "interface_dipole_eV": "How far joining raises the film's levels against the substrate's, from where a common vacuum level puts them."}, "search": ["the learned potential PET-MAD, with D3's dispersion, relaxed 32 placings, and has a work of separation of 0.46 J/m² for this one", "Ba₅Sb₄ ends, before relaxing and in one cell of its face, in Ba₂, Sb at 0.5 Å, BaSb₂ at 1.5 Å, Sb at 2.5 Å", "RbSmSe₂ ends, before relaxing and in one cell of its face, in RbSmSe, Se at 0.4 Å", "the potential has no spin, and was given Y in place of Sm"], "other_endings": [], "bonding": "shortest distance across 3.19 Å (Se–Ba, the film's atom first); contacts within 1.17 times their covalent radii and 0.7 Å of both atoms' shortest: Se–Ba 2.5 per nm² at 3.19–3.40 Å, Sm–Sb 1.2 per nm² at 3.42–3.58 Å, Rb–Ba 2.5 per nm² at 3.57–4.22 Å, Rb–Sb 1.2 per nm² at 3.70–4.04 Å, Sm–Ba 1.2 per nm² at 3.90–4.25 Å", "structure": {"cell_A": [[9.064, 0.0, 0.0], [0.0, 17.812, 0.0], [0.0, 0.0, 53.76]], "symbols": "Ba Ba Sb Ba Sb Sb Sb Ba Ba Ba Ba Sb Ba Sb Sb Sb Ba Ba Ba Ba Sb Ba Sb Sb Sb Ba Ba Ba Ba Sb Ba Sb Sb Sb Ba Ba Ba Ba Sb Ba Sb Sb Sb Ba Ba Ba Ba Sb Ba Sb Sb Sb Ba Ba Ba Ba Sb Ba Sb Sb Sb Ba Ba Ba Ba Sb Ba Sb Sb Sb Ba Ba Ba Ba Sb Ba Sb Sb Sb Ba Ba Ba Ba Sb Ba Sb Sb Sb Ba Ba Se Rb Sm Se Se Rb Sm Se Se Rb Sm Se Se Rb Sm Se Se Rb Sm Se Se Rb Sm Se Se Rb Sm Se Se Rb Sm Se Se Rb Sm Se Se Rb Sm Se Se Rb Sm Se Se Rb Sm Se Se Rb Sm Se Se Rb Sm Se Se Rb Sm Se Se Rb Sm Se Se Rb Sm Se Se Rb Sm Se Se Rb Sm Se Se Rb Sm Se Se Rb Sm Se Se Rb Sm Se Se Rb Sm Se Se Rb Sm Se", "substrate_atoms": 90, "positions_from_the_learned_potential_A": [[1.31, 6.17, 7.18], [5.84, 2.75, 7.19], [3.6, 0.01, 7.57], [0.12, 0.01, 8.43], [8.87, 3.47, 8.44], [4.34, 5.45, 8.44], [5.65, 0.0, 9.59], [2.87, 2.6, 10.03], [7.41, 6.31, 10.02], [7.5, 2.56, 11.54], [2.97, 6.34, 11.54], [1.02, 0.0, 11.98], [4.53, 0.0, 13.01], [9.06, 5.37, 13.01], [4.53, 3.54, 13.01], [8.04, 0.0, 14.04], [6.07, 6.3, 14.53], [1.54, 2.6, 14.53], [1.54, 6.3, 16.06], [6.07, 2.6, 16.06], [3.51, 0.0, 16.54], [0.0, 0.0, 17.57], [0.0, 3.54, 17.57], [4.53, 5.37, 17.57], [5.56, 0.0, 18.6], [2.99, 2.6, 19.08], [7.52, 6.3, 19.08], [7.52, 2.6, 20.61], [2.99, 6.3, 20.61], [1.02, 0.0, 21.09], [4.53, 0.0, 22.12], [9.06, 5.37, 22.12], [4.53, 3.54, 22.12], [8.04, 0.0, 23.15], [6.1, 6.34, 23.62], [1.55, 2.54, 23.62], [1.65, 6.28, 25.14], [6.26, 2.61, 25.08], [3.39, 17.78, 25.44], [9.01, 17.78, 27.01], [0.16, 3.47, 26.73], [4.75, 5.47, 26.68], [5.53, 17.75, 27.32], [3.21, 2.7, 27.77], [7.75, 6.27, 27.9], [5.84, 15.08, 7.18], [1.31, 11.66, 7.19], [8.13, 8.92, 7.57], [4.65, 8.91, 8.43], [4.34, 12.37, 8.44], [8.87, 14.36, 8.44], [1.11, 8.91, 9.59], [7.41, 11.51, 10.03], [2.88, 15.21, 10.02], [2.97, 11.47, 11.54], [7.5, 15.25, 11.54], [5.56, 8.91, 11.98], [0.0, 8.91, 13.01], [4.53, 14.27, 13.01], [0.0, 12.44, 13.01], [3.51, 8.91, 14.04], [1.54, 15.21, 14.53], [6.07, 11.51, 14.53], [6.07, 15.21, 16.06], [1.54, 11.51, 16.06], [8.04, 8.91, 16.54], [4.53, 8.91, 17.57], [4.53, 12.44, 17.57], [9.06, 14.27, 17.57], [1.02, 8.91, 18.6], [7.52, 11.51, 19.08], [2.99, 15.21, 19.08], [2.99, 11.51, 20.61], [7.52, 15.21, 20.61], [5.56, 8.91, 21.09], [0.0, 8.91, 22.12], [4.53, 14.27, 22.12], [0.0, 12.44, 22.12], [3.51, 8.91, 23.15], [1.54, 15.27, 23.64], [6.09, 11.45, 23.59], [6.24, 15.16, 25.06], [1.68, 11.53, 25.12], [7.99, 8.95, 25.51], [4.43, 8.88, 26.73], [4.74, 12.31, 26.67], [0.15, 14.4, 26.82], [0.95, 8.92, 27.58], [7.75, 11.67, 27.85], [3.21, 15.07, 27.81], [7.57, 9.91, 46.58], [4.85, 7.68, 46.57], [0.24, 7.68, 46.11], [2.2, 5.45, 46.12], [0.29, 7.68, 43.37], [6.7, 5.46, 43.28], [2.25, 5.45, 43.26], [4.11, 7.68, 43.04], [2.12, 9.87, 40.37], [8.56, 7.71, 40.16], [4.03, 7.71, 40.16], [5.94, 5.55, 39.95], [4.04, 7.64, 37.22], [1.41, 5.49, 37.01], [5.95, 5.48, 37.01], [7.86, 7.78, 36.8], [5.88, 9.98, 34.11], [3.26, 7.77, 33.98], [7.76, 7.78, 33.93], [0.63, 5.53, 33.86], [7.8, 7.62, 31.01], [5.08, 5.48, 30.66], [0.77, 5.49, 31.16], [2.56, 7.68, 30.69], [7.57, 14.36, 46.58], [4.85, 12.13, 46.57], [0.24, 12.14, 46.11], [2.2, 9.91, 46.12], [0.29, 12.13, 43.37], [6.7, 9.91, 43.28], [2.25, 9.9, 43.26], [4.11, 12.14, 43.04], [2.12, 14.32, 40.37], [8.56, 12.17, 40.16], [4.03, 12.16, 40.16], [5.94, 10.0, 39.95], [4.04, 12.1, 37.22], [1.41, 9.94, 37.01], [5.95, 9.93, 37.01], [7.86, 12.23, 36.8], [5.87, 14.41, 34.11], [3.23, 12.21, 33.86], [7.79, 12.18, 33.91], [0.62, 9.96, 33.65], [7.74, 12.13, 31.02], [5.03, 10.07, 30.75], [0.75, 9.86, 30.78], [2.37, 12.31, 30.5], [7.57, 1.01, 46.58], [4.85, 16.59, 46.57], [0.24, 16.59, 46.11], [2.2, 14.36, 46.12], [0.29, 16.59, 43.37], [6.7, 14.36, 43.28], [2.25, 14.36, 43.26], [4.11, 16.59, 43.04], [2.12, 0.96, 40.37], [8.56, 16.62, 40.16], [4.03, 16.61, 40.16], [5.94, 14.46, 39.95], [4.04, 16.55, 37.22], [1.41, 14.39, 37.01], [5.95, 14.39, 37.01], [7.86, 16.68, 36.8], [5.88, 1.06, 34.14], [3.26, 16.63, 33.85], [7.75, 16.62, 33.93], [0.61, 14.43, 33.63], [7.76, 16.75, 31.04], [5.27, 14.41, 30.71], [0.54, 14.44, 30.79], [2.31, 16.78, 30.4], [7.57, 5.46, 46.58], [4.85, 3.23, 46.57], [0.24, 3.23, 46.11], [2.2, 1.0, 46.12], [0.29, 3.23, 43.37], [6.7, 1.0, 43.28], [2.25, 1.0, 43.26], [4.11, 3.23, 43.04], [2.12, 5.42, 40.37], [8.56, 3.26, 40.16], [4.03, 3.25, 40.16], [5.94, 1.1, 39.95], [4.04, 3.19, 37.22], [1.41, 1.03, 37.01], [5.95, 1.03, 37.01], [7.86, 3.33, 36.8], [5.87, 5.53, 34.13], [3.28, 3.28, 34.03], [7.72, 3.32, 33.97], [0.62, 1.07, 33.84], [7.82, 3.38, 31.09], [5.21, 1.04, 30.77], [0.58, 1.15, 31.14], [2.51, 3.25, 30.83]], "relaxed_positions_A": [[1.31, 6.17, 7.18], [5.84, 2.75, 7.19], [3.6, 0.01, 7.57], [0.12, 0.01, 8.43], [8.87, 3.47, 8.44], [4.34, 5.45, 8.44], [5.65, 0.0, 9.59], [2.87, 2.6, 10.03], [7.41, 6.31, 10.02], [7.5, 2.56, 11.54], [2.97, 6.34, 11.54], [1.02, 0.0, 11.98], [4.53, 0.0, 13.01], [9.06, 5.37, 13.01], [4.53, 3.54, 13.01], [8.04, 0.0, 14.04], [6.07, 6.3, 14.53], [1.54, 2.6, 14.53], [1.54, 6.3, 16.06], [6.07, 2.6, 16.06], [3.51, 0.0, 16.54], [0.0, 0.0, 17.57], [0.0, 3.54, 17.57], [4.53, 5.37, 17.57], [5.56, 0.0, 18.6], [2.99, 2.6, 19.08], [7.52, 6.3, 19.08], [7.52, 2.6, 20.61], [2.99, 6.3, 20.61], [1.02, 0.0, 21.09], [4.53, 0.0, 22.12], [9.06, 5.37, 22.12], [4.53, 3.54, 22.12], [8.04, 0.0, 23.15], [6.07, 6.35, 23.58], [1.55, 2.54, 23.6], [1.64, 6.25, 25.14], [6.3, 2.64, 25.06], [3.34, 17.76, 25.44], [9.01, 17.76, 27.04], [0.2, 3.43, 26.8], [4.72, 5.44, 26.68], [5.57, 17.76, 27.2], [3.26, 2.64, 27.79], [7.7, 6.22, 27.9], [5.84, 15.08, 7.18], [1.31, 11.66, 7.19], [8.13, 8.92, 7.57], [4.65, 8.91, 8.43], [4.34, 12.37, 8.44], [8.87, 14.36, 8.44], [1.11, 8.91, 9.59], [7.41, 11.51, 10.03], [2.88, 15.21, 10.02], [2.97, 11.47, 11.54], [7.5, 15.25, 11.54], [5.56, 8.91, 11.98], [0.0, 8.91, 13.01], [4.53, 14.27, 13.01], [0.0, 12.44, 13.01], [3.51, 8.91, 14.04], [1.54, 15.21, 14.53], [6.07, 11.51, 14.53], [6.07, 15.21, 16.06], [1.54, 11.51, 16.06], [8.04, 8.91, 16.54], [4.53, 8.91, 17.57], [4.53, 12.44, 17.57], [9.06, 14.27, 17.57], [1.02, 8.91, 18.6], [7.52, 11.51, 19.08], [2.99, 15.21, 19.08], [2.99, 11.51, 20.61], [7.52, 15.21, 20.61], [5.56, 8.91, 21.09], [0.0, 8.91, 22.12], [4.53, 14.27, 22.12], [0.0, 12.44, 22.12], [3.51, 8.91, 23.15], [1.54, 15.26, 23.63], [6.04, 11.44, 23.54], [6.31, 15.12, 25.05], [1.65, 11.51, 25.15], [7.94, 8.9, 25.51], [4.39, 8.84, 26.8], [4.72, 12.28, 26.63], [0.15, 14.37, 27.04], [0.94, 8.86, 27.51], [7.69, 11.57, 27.81], [3.3, 15.11, 27.76], [7.56, 9.98, 46.62], [4.84, 7.75, 46.61], [0.22, 7.75, 46.14], [2.19, 5.52, 46.15], [0.28, 7.75, 43.41], [6.69, 5.52, 43.32], [2.23, 5.52, 43.3], [4.1, 7.75, 43.08], [2.11, 9.94, 40.41], [8.55, 7.78, 40.2], [4.02, 7.77, 40.2], [5.93, 5.62, 39.99], [4.03, 7.71, 37.26], [1.4, 5.55, 37.05], [5.94, 5.55, 37.05], [7.84, 7.84, 36.84], [5.86, 10.04, 34.11], [3.29, 7.82, 33.97], [7.78, 7.84, 33.89], [0.69, 5.59, 33.82], [7.81, 7.72, 30.95], [5.14, 5.54, 30.69], [0.85, 5.57, 31.05], [2.69, 7.79, 30.66], [7.56, 14.43, 46.62], [4.84, 12.2, 46.61], [0.22, 12.2, 46.14], [2.19, 9.97, 46.15], [0.28, 12.2, 43.41], [6.69, 9.98, 43.32], [2.23, 9.97, 43.3], [4.1, 12.2, 43.08], [2.11, 14.39, 40.41], [8.55, 12.23, 40.2], [4.02, 12.23, 40.2], [5.93, 10.07, 39.99], [4.03, 12.16, 37.26], [1.4, 10.01, 37.05], [5.94, 10.0, 37.05], [7.84, 12.3, 36.84], [5.85, 14.46, 34.09], [3.25, 12.27, 33.86], [7.83, 12.25, 33.88], [0.68, 10.01, 33.68], [7.77, 12.17, 30.96], [5.13, 10.12, 30.76], [0.84, 9.95, 30.75], [2.51, 12.36, 30.51], [7.56, 1.07, 46.62], [4.84, 16.65, 46.61], [0.22, 16.66, 46.14], [2.19, 14.43, 46.15], [0.28, 16.65, 43.41], [6.69, 14.43, 43.32], [2.23, 14.42, 43.3], [4.1, 16.65, 43.08], [2.11, 1.03, 40.41], [8.55, 16.68, 40.2], [4.02, 16.68, 40.2], [5.93, 14.52, 39.99], [4.03, 16.62, 37.26], [1.4, 14.46, 37.05], [5.94, 14.45, 37.05], [7.84, 16.75, 36.84], [5.85, 1.12, 34.12], [3.27, 16.68, 33.79], [7.78, 16.67, 33.87], [0.65, 14.49, 33.6], [7.79, 16.81, 30.96], [5.34, 14.48, 30.62], [0.58, 14.48, 30.6], [2.4, 16.85, 30.32], [7.56, 5.52, 46.62], [4.84, 3.29, 46.61], [0.22, 3.3, 46.14], [2.19, 1.07, 46.15], [0.28, 3.29, 43.41], [6.69, 1.07, 43.32], [2.23, 1.06, 43.3], [4.1, 3.3, 43.08], [2.11, 5.48, 40.41], [8.55, 3.33, 40.2], [4.02, 3.32, 40.2], [5.93, 1.16, 39.99], [4.03, 3.26, 37.26], [1.4, 1.1, 37.05], [5.94, 1.09, 37.05], [7.84, 3.39, 36.84], [5.84, 5.59, 34.13], [3.29, 3.33, 34.05], [7.73, 3.38, 33.93], [0.66, 1.13, 33.81], [7.81, 3.47, 31.03], [5.27, 1.1, 30.71], [0.63, 1.24, 31.04], [2.63, 3.31, 30.84]], "largest_force_eV_per_A": 0.056}, "run_times": ["structure search with the learned potential PET-MAD and D3 (186 atoms): 261 s on 16 vCPUs (AMD EPYC).", "r²SCAN+rVV10 potentials and edges of a bulk crystal in our DFT code, 2 runs (4 to 18 atoms): 5 to 13 s each on 16 vCPUs (AMD EPYC).", "HSE06 band edges of a bulk crystal in our DFT code (18 atoms): 25 s on 16 vCPUs (AMD EPYC).", "HSE06 band edges of a bulk crystal in our DFT code (4 atoms): 21 s on 16 vCPUs (AMD EPYC).", "r²SCAN+rVV10 relaxation of a slab in our DFT code, 3 runs (90 to 186 atoms): 204 to 1,853 s each on 16 vCPUs (Intel Xeon).", "r²SCAN+rVV10 single point of a slab in our DFT code (186 atoms): 780 s on 60 vCPUs (Intel Xeon).", "r²SCAN+rVV10 single point of a slab in our DFT code, 2 runs (90 to 96 atoms): 131 to 224 s each on 16 vCPUs (Intel Xeon)."]}